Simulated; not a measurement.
{"formula": "CuPd4Se8", "space_group": "F-43m", "property": "Bader charges", "method": {"name": "r²SCAN, with Bader's analysis of the density", "program": "our DFT code", "known_error": "In our tests on over 100 crystals, our DFT code's and VASP's mean charges of an element differed by 0.01 e in the median, and by about 0.3 e at most, in perchlorates, where our DFT code's match a calculation with all the electrons."}, "notes": ["Sites are numbered by element in the order of the structure's list, and are given only where an element's atoms differ by 0.05 e or more.", "A Bader charge is not an oxidation state: in a salt it's usually smaller, and in an alloy it also counts how the atoms share the space.", "Our own script averages the atoms' charges, and gives any maximum of the density on a bond between two like atoms of a non-metal or metalloid to those atoms.", "Electrons between the atoms, as in an electride, count as an atom's unless the density has a maximum there."], "values": {"mean_charges_e": {"Cu": 0.46, "Pd": 0.33, "Se": -0.22}, "charges_of_unlike_sites_e": {"Se1": -0.3, "Se2": -0.15}, "mean_basin_volumes_Å3": {"Cu": 15.8, "Pd": 15.5, "Se": 25.6}}, "structure": {"cell": {"a": 10.414}, "sites": [["Cu", "4a", 0, 0, 0], ["Pd", "16e", 0.3774, 0.3774, 0.3774], ["Se", "16e", 0.1332, 0.1332, 0.1332], ["Se", "16e", 0.6171, 0.6171, 0.6171]], "relaxed_in": "r²SCAN", "starting_structure": "a guess, made by putting other elements into a known structure and scaling its cell"}, "ground_state": {"method": "r²SCAN", "program": "our DFT code", "energy_above_hull_meV_per_atom": 18, "magnetic_order": "none"}, "run_times": {"this_property": ["Our DFT code, r²SCAN single point with Bader charges (13 atoms, 7×7×7 k-mesh): 36 s on 4 vCPUs (Intel Xeon)."]}}